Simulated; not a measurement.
{"formula": "Zr5CuGe3", "space_group": "P6_3/mcm", "property": "Bader charges", "method": {"name": "r²SCAN, with Bader's analysis of the density", "program": "our DFT code", "known_error": "In our tests on over 100 crystals, our DFT code's and VASP's mean charges of an element differed by 0.01 e in the median, and by about 0.3 e at most, in perchlorates, where our DFT code's match a calculation with all the electrons."}, "notes": ["Sites are numbered by element in the order of the structure's list, and are given only where an element's atoms differ by 0.05 e or more.", "A Bader charge is not an oxidation state: in a salt it's usually smaller, and in an alloy it also counts how the atoms share the space.", "Our own script averages the atoms' charges, and gives any maximum of the density on a bond between two like atoms of a non-metal or metalloid to those atoms.", "Electrons between the atoms, as in an electride, count as an atom's unless the density has a maximum there."], "structure": {"cell": {"a": 8.258, "c": 5.689}, "sites": [["Zr", "4d", "1/3", "2/3", 0], ["Zr", "6g", 0.2736, 0, 0.25], ["Cu", "2b", 0, 0, 0], ["Ge", "6g", 0.6193, 0, 0.25]], "relaxed_in": "r²SCAN", "starting_structure": "a guess, made by putting other elements into another crystal's structure, and relaxing or resizing it with learned potentials"}, "values": {"mean_charges_e": {"Zr": 1.23, "Cu": -1.02, "Ge": -1.71}, "charges_of_unlike_sites_e": {"Zr1": 1.01, "Zr2": 1.38}, "mean_basin_volumes_Å3": {"Zr": 15.6, "Cu": 17.2, "Ge": 24.2}}, "ground_state": {"method": "r²SCAN", "program": "our DFT code", "energy_above_hull_meV_per_atom": 49, "magnetic_order": "none"}, "run_times": {"this_property": ["Our DFT code, r²SCAN single point with Bader charges (18 atoms, 324 k-points): 62 s on 4 vCPUs (Intel Xeon)."]}}